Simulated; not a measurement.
{"series": "Thermal ALD from Ni(acac)2 and AlCl3 and then H2", "what_changes": "the film or its face", "about": "These values are gathered from the members' own records, and the series may have further members that aren't given here. A pair of members is compared in the methods that have both. The methods disagree on it if two put it in opposite orders, each by more than any stated margin, and it's otherwise too close to tell if one is within that margin. Signs are counted likewise. A percentage is null where the mean size is within the margin. Agreement between methods doesn't show that they're right.", "quantities": [{"quantity": "the lowest temperature at which one dose of the precursor by itself leaves a C atom a nm² in broken ligands, in K", "methods_and_checks": ["Our own mean-field simulations of thermal ALD on one face of the film, every 25 °C from 50 to 650 °C, with rate constants from plane-wave DFT: rev-vdW-DF2's structures and vibrations, and each functional's single points. Doses are 10 Pa of the precursor for 2 s and 100 Pa of each co-reactant for 10 s. optB88-vdW is close kin to rev-vdW-DF2, and RPBE has no dispersion, which can give a molecule a false barrier to landing. The model has only the film's own surface and buries free carbon only where a quantity says so, so it can miss the decomposition that ends a real window. It assumes that by-products never return, so that an uphill cycle can run, that a dose of Si or B limits itself, and that just one layer of a compound film can react in a cycle, and mixes freely. It also assumes that H and a co-reactant's own species don't crowd the precursor's, though in DFT's layers they do. Many windows rest on that, so a note gives rev-vdW-DF2's value with shared crowding where it differs. Each cycle has its own list of steps, whose choice can change a carbon-bearing precursor's growth hundreds of times, and decide whether there is any. A full layer can jam, since a step's products need their whole size in it, which can give a false lack of growth. Growth can be very sensitive to those sizes: making one residue 7% smaller cut one cycle's a hundredfold, and giving fragments that differ only in H their own sizes, in place of one, moved some onsets by over 200 K, in several functionals alike. Growth counts as the film's where it's near its composition, the precursor doesn't go on depositing with its residues, and no one foreign solid stays favoured, with over one atom a nm² of its foreign elements on the face, through all the doses (in unlimited growth, the precursor's) of the last cycle, or of most of the last ones where they swing. One usually is after some dose, so a real film may be impure. Growth doesn't count as self-limited where a longer dose of the precursor, or of a co-reactant with Al or Zn, was found to raise the deposit steeply, to several layers. All four functionals put every checked deposition from a halide, a carbonyl or RuO4 too far uphill, by about half of its enthalpy's mean size, so a lack of growth, or etching, may be false even where they agree. This model missed our pass mark against published processes (70% of each outcome right, and temperatures within 50 K, better than guessing their median and 75% in order). So did an earlier version, whose cases guided its changes. It ran at its own doses, on flat faces, and is fitted to no case, but wasn't built blind to any. Growth counted, self-limited or not, at any temperature that the paper tried, unless one foreign solid stayed favoured. The figures are rev-vdW-DF2's. Its new cases are too few for a pass. Of 6 processes that grew the metal, it grew it in 3, but all of those are just old cases with one more dose. In 6 that grew an oxide or a nitride, it grew no metal, but nothing else either. For 7 precursors, its temperatures of decomposition were a mean 219 K from the published ones (42% of the absolute temperature; +162 K with its sign), or 120 K (23%; +40 K) if their carbon can become graphite, against 85 K for guessing their median. Many of the published ones are only upper bounds, and one is disputed. On the old cases, which are no test of the changes, it grew the metal in 19 of the 24 that did (RPBE in 4, and rev-vdW-DF2 in 2 if every adsorbate crowds every other), and wrongly in 3 of the 11 that didn't. It was off by 78 K (16%; +58 K) in 18 lowest reported temperatures of growth, against 47 K for guessing, and by 267 K (50%; +255 K) in 8 of decomposition, or 126 K (24%; +37 K) with graphite, against 86 K. Temperatures outside 50 to 650 °C count as those ends, and without graphite 9 of the 15 precursors didn't decompose below 650 °C. Most of the processes that grew the metal burn the ligands of Ru, Rh or Ir, and none confirms the model's growth from a chloride, or of a silicide or an aluminide. The model also missed our pass mark on published processes for Co, Cu, Ni, Pt, W and four nitrides, with no silicide or aluminide among them. They were listed beforehand, but the model was then changed after runs on closely related cycles, and a few weren't calculated. In rev-vdW-DF2 it grew the metal in 13 of 15 that did (7 if every adsorbate crowds every other, and 4 in RPBE), though two of those were only a Cu precursor's own decomposition. The count stayed at 13 until more of nitrogen's steps were added, which made it 14, but that came after these results had been seen, so the gain is no test. It grew the metal in just 2 of 12 more that had been set aside as poorer tests. It grew a conducting nitride in 2 of 10 that did, and only from 450 °C. Of 28 that gave an oxide, another nitride or nothing, it wrongly grew the conductor in 11 (4 with that crowding), and nothing in 14. With O₂ or O₃ as the only co-reactant, all 12 processes of Co, Cu, Ni and W really gave oxides, but it gave the metal in 7. It was off by a mean 122 K (23% of the absolute temperature; +89 K with its sign) in 11 lowest reported temperatures of growth, most of all on the nitrides, against 79 K for guessing their median. In 11 temperatures of decomposition, many only bounds and none on Cu or Ni, it was off by 264 K (51%; +264 K), or 135 K (26%; +84 K) with graphite, against 66 K. Those figures count as 650 °C the 2 that didn't grow below that, and the 7 that didn't decompose (1 with graphite)."], "members": [{"member": "NiAl(100)", "note": "Perhaps lower in rev-vdW-DF2, r²SCAN+rVV10, optB88-vdW and RPBE. As the precursor lands, a ligand already lets go of much of its hold on the metal, so its binding includes that, and its first barriers aren't those of the whole molecule. Whether a search finds such a form is partly chance, and can make similar precursors' binding differ by over 2 eV. The precursor's carbon has no sink in the model's main runs, so any that stays shuts the face, and limits the growth by assumption. A lack of deposition by the precursor alone, or a window's upper end, is therefore no sign that it's stable. In the other limit, if its carbon can also become graphite with no barrier, which may be too easy, the precursor alone still stops up to 650 °C in rev-vdW-DF2. Other residues, or fragments that don't reach bare C, can still shut the face, so that is no sign of stability either. Near or below the simulated amounts of O*, DFT's layers rebuild the face or react, so their saturation is unsure, and a real face may go on reacting.", "rev-vdW-DF2": 323.0, "r²SCAN+rVV10": 323.0, "optB88-vdW": 323.0, "RPBE": 323.0}, {"member": "NiAl(110)", "note": "None up to 923 K in RPBE. Perhaps lower in rev-vdW-DF2, r²SCAN+rVV10 and optB88-vdW. The precursor's carbon has no sink in the model's main runs, so any that stays shuts the face, and limits the growth by assumption. A lack of deposition by the precursor alone, or a window's upper end, is therefore no sign that it's stable. In the other limit, if its carbon can also become graphite with no barrier, which may be too easy, the precursor alone still stops up to 650 °C in rev-vdW-DF2. Other residues, or fragments that don't reach bare C, can still shut the face, so that is no sign of stability either. Near or below the simulated amounts of O*, DFT's layers rebuild the face or react, so their saturation is unsure, and a real face may go on reacting.", "rev-vdW-DF2": 323.0, "r²SCAN+rVV10": 323.0, "optB88-vdW": 323.0}, {"member": "Ni₂Al₃(10-11)", "note": "Perhaps lower in rev-vdW-DF2, r²SCAN+rVV10, optB88-vdW and RPBE. As the precursor lands, a ligand already lets go of much of its hold on the metal, so its binding includes that, and its first barriers aren't those of the whole molecule. Whether a search finds such a form is partly chance, and can make similar precursors' binding differ by over 2 eV. The precursor's carbon has no sink in the model's main runs, so any that stays shuts the face, and limits the growth by assumption. A lack of deposition by the precursor alone, or a window's upper end, is therefore no sign that it's stable. In the other limit, if its carbon can also become graphite with no barrier, which may be too easy, the precursor alone still stops up to 650 °C in rev-vdW-DF2. Other residues, or fragments that don't reach bare C, can still shut the face, so that is no sign of stability either. Near or below the simulated amounts of O*, DFT's layers rebuild the face or react, so their saturation is unsure, and a real face may go on reacting.", "rev-vdW-DF2": 323.0, "r²SCAN+rVV10": 323.0, "optB88-vdW": 323.0, "RPBE": 323.0}], "agreement": {"margin": 25.0, "all methods but RPBE": {"on_each_member's_sign": {"agree": 3, "disagree": 0}, "on_each_pair's_order": {"agree": 0, "disagree": 0, "too_close_to_tell": 3}}, "all methods": {"on_each_member's_sign": {"agree": 3, "disagree": 0}, "on_each_pair's_order": {"agree": 0, "disagree": 0, "too_close_to_tell": 3}}, "r²SCAN+rVV10 against rev-vdW-DF2": {"on_each_member's_sign": {"agree": 3, "disagree": 0}, "on_each_pair's_order": {"agree": 0, "disagree": 0, "too_close_to_tell": 3}, "mean_difference": 0.0, "mean_absolute_difference_as_percent_of_the_mean_size": 0.0, "mean_absolute_difference_in_changes_between_members_as_percent_of_their_mean_size": null}, "optB88-vdW against rev-vdW-DF2": {"on_each_member's_sign": {"agree": 3, "disagree": 0}, "on_each_pair's_order": {"agree": 0, "disagree": 0, "too_close_to_tell": 3}, "mean_difference": 0.0, "mean_absolute_difference_as_percent_of_the_mean_size": 0.0, "mean_absolute_difference_in_changes_between_members_as_percent_of_their_mean_size": null}, "RPBE against rev-vdW-DF2": {"on_each_member's_sign": {"agree": 2, "disagree": 0}, "on_each_pair's_order": {"agree": 0, "disagree": 0, "too_close_to_tell": 1}, "mean_difference": 0.0, "mean_absolute_difference_as_percent_of_the_mean_size": 0.0, "mean_absolute_difference_in_changes_between_members_as_percent_of_their_mean_size": null}}}, {"quantity": "the width of the film's window of self-limited growth up to 400 °C, in K (25 for each temperature in it)", "methods_and_checks": ["Our own mean-field simulations of thermal ALD on one face of the film, every 25 °C from 50 to 650 °C, with rate constants from plane-wave DFT: rev-vdW-DF2's structures and vibrations, and each functional's single points. Doses are 10 Pa of the precursor for 2 s and 100 Pa of each co-reactant for 10 s. optB88-vdW is close kin to rev-vdW-DF2, and RPBE has no dispersion, which can give a molecule a false barrier to landing. The model has only the film's own surface and buries free carbon only where a quantity says so, so it can miss the decomposition that ends a real window. It assumes that by-products never return, so that an uphill cycle can run, that a dose of Si or B limits itself, and that just one layer of a compound film can react in a cycle, and mixes freely. It also assumes that H and a co-reactant's own species don't crowd the precursor's, though in DFT's layers they do. Many windows rest on that, so a note gives rev-vdW-DF2's value with shared crowding where it differs. Each cycle has its own list of steps, whose choice can change a carbon-bearing precursor's growth hundreds of times, and decide whether there is any. A full layer can jam, since a step's products need their whole size in it, which can give a false lack of growth. Growth can be very sensitive to those sizes: making one residue 7% smaller cut one cycle's a hundredfold, and giving fragments that differ only in H their own sizes, in place of one, moved some onsets by over 200 K, in several functionals alike. Growth counts as the film's where it's near its composition, the precursor doesn't go on depositing with its residues, and no one foreign solid stays favoured, with over one atom a nm² of its foreign elements on the face, through all the doses (in unlimited growth, the precursor's) of the last cycle, or of most of the last ones where they swing. One usually is after some dose, so a real film may be impure. Growth doesn't count as self-limited where a longer dose of the precursor, or of a co-reactant with Al or Zn, was found to raise the deposit steeply, to several layers. All four functionals put every checked deposition from a halide, a carbonyl or RuO4 too far uphill, by about half of its enthalpy's mean size, so a lack of growth, or etching, may be false even where they agree. This model missed our pass mark against published processes (70% of each outcome right, and temperatures within 50 K, better than guessing their median and 75% in order). So did an earlier version, whose cases guided its changes. It ran at its own doses, on flat faces, and is fitted to no case, but wasn't built blind to any. Growth counted, self-limited or not, at any temperature that the paper tried, unless one foreign solid stayed favoured. The figures are rev-vdW-DF2's. Its new cases are too few for a pass. Of 6 processes that grew the metal, it grew it in 3, but all of those are just old cases with one more dose. In 6 that grew an oxide or a nitride, it grew no metal, but nothing else either. For 7 precursors, its temperatures of decomposition were a mean 219 K from the published ones (42% of the absolute temperature; +162 K with its sign), or 120 K (23%; +40 K) if their carbon can become graphite, against 85 K for guessing their median. Many of the published ones are only upper bounds, and one is disputed. On the old cases, which are no test of the changes, it grew the metal in 19 of the 24 that did (RPBE in 4, and rev-vdW-DF2 in 2 if every adsorbate crowds every other), and wrongly in 3 of the 11 that didn't. It was off by 78 K (16%; +58 K) in 18 lowest reported temperatures of growth, against 47 K for guessing, and by 267 K (50%; +255 K) in 8 of decomposition, or 126 K (24%; +37 K) with graphite, against 86 K. Temperatures outside 50 to 650 °C count as those ends, and without graphite 9 of the 15 precursors didn't decompose below 650 °C. Most of the processes that grew the metal burn the ligands of Ru, Rh or Ir, and none confirms the model's growth from a chloride, or of a silicide or an aluminide. The model also missed our pass mark on published processes for Co, Cu, Ni, Pt, W and four nitrides, with no silicide or aluminide among them. They were listed beforehand, but the model was then changed after runs on closely related cycles, and a few weren't calculated. In rev-vdW-DF2 it grew the metal in 13 of 15 that did (7 if every adsorbate crowds every other, and 4 in RPBE), though two of those were only a Cu precursor's own decomposition. The count stayed at 13 until more of nitrogen's steps were added, which made it 14, but that came after these results had been seen, so the gain is no test. It grew the metal in just 2 of 12 more that had been set aside as poorer tests. It grew a conducting nitride in 2 of 10 that did, and only from 450 °C. Of 28 that gave an oxide, another nitride or nothing, it wrongly grew the conductor in 11 (4 with that crowding), and nothing in 14. With O₂ or O₃ as the only co-reactant, all 12 processes of Co, Cu, Ni and W really gave oxides, but it gave the metal in 7. It was off by a mean 122 K (23% of the absolute temperature; +89 K with its sign) in 11 lowest reported temperatures of growth, most of all on the nitrides, against 79 K for guessing their median. In 11 temperatures of decomposition, many only bounds and none on Cu or Ni, it was off by 264 K (51%; +264 K), or 135 K (26%; +84 K) with graphite, against 66 K. Those figures count as 650 °C the 2 that didn't grow below that, and the 7 that didn't decompose (1 with graphite)."], "members": [{"member": "NiAl(100)", "note": "As the precursor lands, a ligand already lets go of much of its hold on the metal, so its binding includes that, and its first barriers aren't those of the whole molecule. Whether a search finds such a form is partly chance, and can make similar precursors' binding differ by over 2 eV. The precursor's carbon has no sink in the model's main runs, so any that stays shuts the face, and limits the growth by assumption. A lack of deposition by the precursor alone, or a window's upper end, is therefore no sign that it's stable. In the other limit, if its carbon can also become graphite with no barrier, which may be too easy, the precursor alone still stops up to 650 °C in rev-vdW-DF2. Other residues, or fragments that don't reach bare C, can still shut the face, so that is no sign of stability either. Near or below the simulated amounts of O*, DFT's layers rebuild the face or react, so their saturation is unsure, and a real face may go on reacting.", "rev-vdW-DF2": 0.0, "r²SCAN+rVV10": 0.0, "optB88-vdW": 0.0, "RPBE": 0.0}, {"member": "NiAl(110)", "note": "The precursor's carbon has no sink in the model's main runs, so any that stays shuts the face, and limits the growth by assumption. A lack of deposition by the precursor alone, or a window's upper end, is therefore no sign that it's stable. In the other limit, if its carbon can also become graphite with no barrier, which may be too easy, the precursor alone still stops up to 650 °C in rev-vdW-DF2. Other residues, or fragments that don't reach bare C, can still shut the face, so that is no sign of stability either. Near or below the simulated amounts of O*, DFT's layers rebuild the face or react, so their saturation is unsure, and a real face may go on reacting.", "rev-vdW-DF2": 0.0, "r²SCAN+rVV10": 0.0, "optB88-vdW": 0.0, "RPBE": 0.0}, {"member": "Ni₂Al₃(10-11)", "note": "As the precursor lands, a ligand already lets go of much of its hold on the metal, so its binding includes that, and its first barriers aren't those of the whole molecule. Whether a search finds such a form is partly chance, and can make similar precursors' binding differ by over 2 eV. The precursor's carbon has no sink in the model's main runs, so any that stays shuts the face, and limits the growth by assumption. A lack of deposition by the precursor alone, or a window's upper end, is therefore no sign that it's stable. In the other limit, if its carbon can also become graphite with no barrier, which may be too easy, the precursor alone still stops up to 650 °C in rev-vdW-DF2. Other residues, or fragments that don't reach bare C, can still shut the face, so that is no sign of stability either. Near or below the simulated amounts of O*, DFT's layers rebuild the face or react, so their saturation is unsure, and a real face may go on reacting.", "rev-vdW-DF2": 0.0, "r²SCAN+rVV10": 0.0, "optB88-vdW": 0.0, "RPBE": 0.0}], "agreement": {"margin": 25.0, "all methods but RPBE": {"on_each_member's_sign": {"agree": 0, "disagree": 0, "too_close_to_tell": 3}, "on_each_pair's_order": {"agree": 0, "disagree": 0, "too_close_to_tell": 3}}, "all methods": {"on_each_member's_sign": {"agree": 0, "disagree": 0, "too_close_to_tell": 3}, "on_each_pair's_order": {"agree": 0, "disagree": 0, "too_close_to_tell": 3}}, "r²SCAN+rVV10 against rev-vdW-DF2": {"on_each_member's_sign": {"agree": 0, "disagree": 0, "too_close_to_tell": 3}, "on_each_pair's_order": {"agree": 0, "disagree": 0, "too_close_to_tell": 3}, "mean_difference": 0.0, "mean_absolute_difference_as_percent_of_the_mean_size": null, "mean_absolute_difference_in_changes_between_members_as_percent_of_their_mean_size": null}, "optB88-vdW against rev-vdW-DF2": {"on_each_member's_sign": {"agree": 0, "disagree": 0, "too_close_to_tell": 3}, "on_each_pair's_order": {"agree": 0, "disagree": 0, "too_close_to_tell": 3}, "mean_difference": 0.0, "mean_absolute_difference_as_percent_of_the_mean_size": null, "mean_absolute_difference_in_changes_between_members_as_percent_of_their_mean_size": null}, "RPBE against rev-vdW-DF2": {"on_each_member's_sign": {"agree": 0, "disagree": 0, "too_close_to_tell": 3}, "on_each_pair's_order": {"agree": 0, "disagree": 0, "too_close_to_tell": 3}, "mean_difference": 0.0, "mean_absolute_difference_as_percent_of_the_mean_size": null, "mean_absolute_difference_in_changes_between_members_as_percent_of_their_mean_size": null}}}]}